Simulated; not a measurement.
{"property": "wetting of a surface by a metal: the energies of its first pseudomorphic layers", "metal": "Ag", "substrate": "monolayer MoS₂", "series": ["Whole layers on monolayer MoS₂, by the metal", "Whole layers of Ag, by the substrate"], "slab": "It's one free-standing layer. Its cell has 3 atoms.", "method": "Plane-wave PAW DFT, with a dipole correction, a 15×15 k-mesh and 0.15 eV of Gaussian smearing, from which the energies are extrapolated to none. r²SCAN+rVV10 (cutoff 450 eV) chose the structures. PBEsol (420 eV) and rev-vdW-DF2 (420 eV) relaxed those again wherever they give a value, with no wider search. Each of these has its own lattice constant. In the DFT code each final energy had a search for lower electronic states with collinear spins, which doesn't try every magnetic order. There is no spin–orbit, zero-point or thermal term, and no vibrations were calculated. The free atom is in each method's lowest state, which needn't be the real atom's.", "search": "Each layer has one atom in the face's smallest cell. It was relaxed from several symmetric places on each of the lowest stacks so far. Each method then relaxed the best again from a shifted start with no symmetry, while the other places may be saddles. Structures in which the metal tears the sheet weren't searched for, and can lie lower. The face's smallest cell allows nothing with a longer period, such as a slightly denser or looser layer, a dislocation, a ripple, or an alloy or antiferromagnetic order within a layer, any of which could lie lower. The clean face is unreconstructed too, which favours wetting where the real one reconstructs.", "definitions": "A layer's energy is the best stack's with it less the best without it, for each atom, over the unstrained bulk metal. If the first is negative, a whole layer is lower than large islands on this bare surface, so the metal wets it in equilibrium. If it's positive, this pseudomorphic layer alone doesn't wet.", "known_errors": "This method missed our own mark against measurements. In r²SCAN+rVV10 the first layer's sign gave the observed growth in 29 of 35 pairs, and wrongly said 'wets' in 1 and 'does not wet' in 5, while guessing that metals alone are wetted gets 29. Most of the latter misses are cobalt's. Real growth needn't be in equilibrium, and no nitride or carbide was among those pairs. On twelve of their own faces, metals' layers, which should be zero, were within 0.04 eV of it (about 1% of their cohesive energies). The smallest cell can hold a layer that isn't stable. ", "layers'_energies_over_the_bulk_metal_eV": {"layer 1": {"r²SCAN+rVV10": 0.96, "PBEsol": 0.94, "rev-vdW-DF2": 0.79}, "layer 2": {"r²SCAN+rVV10": 0.15, "PBEsol": 0.13, "rev-vdW-DF2": 0.15}, "layer 3": {"r²SCAN+rVV10": 0.02, "PBEsol": 0.01, "rev-vdW-DF2": 0.01}}, "agreement_on_the_sign": {"layer 1": "all 3 methods agree", "layer 2": "all 3 methods agree", "layer 3": "too close to tell, as a value is within 0.04 eV of zero"}, "first_layer's_change_of_the_surface_energy_J_per_m2": {"r²SCAN+rVV10": 1.76, "PBEsol": 1.76, "rev-vdW-DF2": 1.46}, "first_layer's_binding_against_free_atoms_eV": {"r²SCAN+rVV10": 2.21, "PBEsol": 2.15, "rev-vdW-DF2": 1.98}, "free_atom's_unpaired_electrons": {"r²SCAN+rVV10": 1.0, "PBEsol": 1.0, "rev-vdW-DF2": 1.0}, "bulk_metal_cohesive_energy_eV": {"r²SCAN+rVV10": 3.17, "PBEsol": 3.09, "rev-vdW-DF2": 2.77}, "in_r²SCAN+rVV10": {"surface_cell_ang": [[3.172, 0.0], [1.586, 2.747]], "bulk_metal": "fcc, with a = 4.077 Å", "principal_strains_of_the_layers_percent": {"against its own fcc (111)": [10.0, 10.0]}, "clean_slab": {"highest_filled_and_lowest_empty_level_on_the_mesh_from_the_vacuum_eV": [-6.16, -4.39]}, "with 1 layer": {"neighbours_beneath_from_the_first_layer_up": ["1 S at 2.71 Å, and straight above S at a depth of 2.71 Å"], "top_layer's_other_places_over_this_one_eV": {"2 S at 3.13 Å and 1 S at 3.63 Å": 0.05, "3 S at 3.25 Å": 0.05, "3 S at 3.30 Å, and straight above Mo at a depth of 4.31 Å": 0.06}, "bader_charges_from_the_first_layer_up_e": [0.06], "Hirshfeld_moments_from_the_first_layer_up_muB": [0.0], "top_layer's_d_band_centre_within_-10_to_8_eV_of_the_Fermi_level_eV": -3.66, "work_function_eV": 5.06, "atoms_ang": ["S 1.586 0.916 1.927", "Mo 0.000 0.000 3.484", "S 1.586 0.916 5.048", "Ag 1.586 0.916 7.758"]}, "with 2 layers": {"neighbours_beneath_from_the_first_layer_up": ["1 S at 2.58 Å, and straight above S at a depth of 2.58 Å", "3 Ag at 2.80 Å, and straight above Mo at a depth of 6.26 Å"], "bader_charges_from_the_first_layer_up_e": [0.09, -0.01], "Hirshfeld_moments_from_the_first_layer_up_muB": [0.0, 0.0], "top_layer's_d_band_centre_within_-10_to_8_eV_of_the_Fermi_level_eV": -4.18, "work_function_eV": 4.55, "atoms_ang": ["S 1.230 1.448 1.828", "Mo -0.356 0.532 3.385", "S 1.230 1.447 4.953", "Ag 4.402 1.436 7.533", "Ag 7.576 3.267 9.647"]}, "with 3 layers": {"neighbours_beneath_from_the_first_layer_up": ["1 S at 2.53 Å, and straight above S at a depth of 2.53 Å", "3 Ag at 2.79 Å, and straight above Mo at a depth of 6.20 Å", "3 Ag at 2.79 Å"], "bader_charges_from_the_first_layer_up_e": [0.07, 0.04, -0.03], "Hirshfeld_moments_from_the_first_layer_up_muB": [0.0, 0.0, 0.0], "top_layer's_d_band_centre_within_-10_to_8_eV_of_the_Fermi_level_eV": -4.3, "work_function_eV": 3.89, "atoms_ang": ["S 1.230 1.442 1.866", "Mo -0.356 0.526 3.421", "S 1.230 1.442 4.983", "Ag 4.402 1.441 7.516", "Ag 7.575 3.273 9.621", "Ag 10.747 5.104 11.727"]}}, "run_times": ["r²SCAN+rVV10 scan of a sheet's lattice constant in the DFT code (3 atoms): 13 s on 8 vCPUs (AMD EPYC).", "r²SCAN+rVV10 relaxation of a clean slab (3 atoms): 16 s on 16 vCPUs (AMD EPYC).", "r²SCAN+rVV10 relaxation of whole layers, with the search for lower states, in the DFT code, 32 runs (4 to 6 atoms): 22 to 310 s each on 8 vCPUs (AMD EPYC, Intel Xeon).", "r²SCAN+rVV10 relaxation of whole layers from a shifted start, with no symmetry, in the DFT code, 3 runs (4 to 6 atoms): 17 to 25 s each on 8 vCPUs (AMD EPYC).", "PBEsol scan of a sheet's lattice constant in the DFT code (3 atoms): 12 s on 8 vCPUs (AMD EPYC).", "PBEsol relaxation of a clean slab (3 atoms): 4 s on 16 vCPUs (AMD EPYC).", "PBEsol relaxation of whole layers, with the search for lower states, in the DFT code, 3 runs (4 to 6 atoms): 13 to 25 s each on 8 vCPUs (AMD EPYC).", "PBEsol relaxation of whole layers from a shifted start, with no symmetry, in the DFT code, 3 runs (4 to 6 atoms): 10 to 13 s each on 8 vCPUs (AMD EPYC).", "rev-vdW-DF2 scan of a sheet's lattice constant in the DFT code (3 atoms): 16 s on 8 vCPUs (AMD EPYC).", "rev-vdW-DF2 relaxation of a clean slab (3 atoms): 4 s on 16 vCPUs (AMD EPYC).", "rev-vdW-DF2 relaxation of whole layers, with the search for lower states, in the DFT code, 3 runs (4 to 6 atoms): 16 to 36 s each on 8 vCPUs (AMD EPYC).", "rev-vdW-DF2 relaxation of whole layers from a shifted start, with no symmetry, in the DFT code, 3 runs (4 to 6 atoms): 12 to 23 s each on 8 vCPUs (AMD EPYC).", "r²SCAN+rVV10 single point of a clean slab, with the search for lower states, in the DFT code (3 atoms): 15 s on 16 vCPUs (AMD EPYC).", "r²SCAN+rVV10 states of a free atom in the DFT code (1 atoms): 28 s on 8 vCPUs (AMD EPYC).", "r²SCAN+rVV10 relaxation of a bulk metal in the DFT code (1 atoms): 8 s on 8 vCPUs (AMD EPYC).", "PBEsol single point of a clean slab, with the search for lower states, in the DFT code (3 atoms): 12 s on 16 vCPUs (AMD EPYC).", "PBEsol states of a free atom in the DFT code (1 atoms): 9 s on 8 vCPUs (AMD EPYC).", "PBEsol relaxation of a bulk metal in the DFT code (1 atoms): 8 s on 8 vCPUs (AMD EPYC).", "rev-vdW-DF2 single point of a clean slab, with the search for lower states, in the DFT code (3 atoms): 10 s on 16 vCPUs (AMD EPYC).", "rev-vdW-DF2 states of a free atom in the DFT code (1 atoms): 23 s on 8 vCPUs (AMD EPYC).", "rev-vdW-DF2 relaxation of a bulk metal in the DFT code (1 atoms): 6 s on 8 vCPUs (AMD EPYC)."]}